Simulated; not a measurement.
{"series": "The wires of RuSi (CsCl type) along [111]", "what_changes": "the diameter, and with it the cross-section's shape and any surplus element", "about": "These values are gathered from the members' own records, and the series may have further members that aren't given here. A pair of members is compared in the methods that have both. The methods disagree on it if two put it in opposite orders, each by more than any stated margin, and it's otherwise too close to tell if one is within that margin. Signs are counted likewise. A percentage is null where the mean size is within the margin. Agreement between methods doesn't show that they're right.", "quantities": [{"quantity": "the ballistic conductance per area along [111], in 1/(fΩ m²)", "methods_and_checks": [{"for": ["0.43 nm, of Ru3Si3", "0.56 nm, of Ru5Si5"], "about": "Plane-wave DFT in VASP, for perfect, free-standing cuts through the crystal, relaxed in r²SCAN in their shortest repeat, and scaled to each other method's lattice. Sizes are nominal. The ballistic conductance counts the open channels at 300 K, and isn't a resistivity. It hasn't been checked against measurements."}, {"for": ["0.87 nm, of Ru12Si12"], "about": "Plane-wave DFT in VASP, for perfect, free-standing cuts through the crystal, relaxed in r²SCAN in their shortest repeat, and scaled to each other method's lattice. PBEsol+SOC has spin–orbit coupling. Sizes are nominal. The ballistic conductance counts the open channels at 300 K, and isn't a resistivity. It hasn't been checked against measurements."}], "members": [{"member": "0.43 nm, of Ru3Si3", "note": "It has moments in r²SCAN, unlike the bulk in these runs. r²SCAN tends to overestimate a metal's moments, so they may be too large or spurious.", "r²SCAN": 1.09, "PBEsol": 1.28, "RPBE": 1.17}, {"member": "0.56 nm, of Ru5Si5", "note": "It has moments in r²SCAN, unlike the bulk in these runs. r²SCAN tends to overestimate a metal's moments, so they may be too large or spurious. In PBEsol and RPBE the conductance changes by over half within 0.1 eV of the chemical potential, so a small error in the levels would move it much.", "r²SCAN": 0.495, "PBEsol": 0.462, "RPBE": 0.444}, {"member": "0.87 nm, of Ru12Si12", "r²SCAN": 0.915, "PBEsol": 0.912, "RPBE": 0.881, "PBEsol+SOC": 0.907}], "agreement": {"margin": 0.01, "all methods": {"on_each_member's_sign": {"agree": 3, "disagree": 0}, "on_each_pair's_order": {"agree": 3, "disagree": 0}}, "PBEsol against r²SCAN": {"on_each_member's_sign": {"agree": 3, "disagree": 0}, "on_each_pair's_order": {"agree": 3, "disagree": 0}, "mean_difference": 0.0513, "mean_absolute_difference_as_percent_of_the_mean_size": 9.0, "mean_absolute_difference_in_changes_between_members_as_percent_of_their_mean_size": 37.5}, "RPBE against r²SCAN": {"on_each_member's_sign": {"agree": 3, "disagree": 0}, "on_each_pair's_order": {"agree": 3, "disagree": 0}, "mean_difference": -0.00167, "mean_absolute_difference_as_percent_of_the_mean_size": 6.6, "mean_absolute_difference_in_changes_between_members_as_percent_of_their_mean_size": 22.0}}}, {"quantity": "the excess energy over the bulk and any surplus element, for the nominal surface, in J/m²", "methods_and_checks": [{"for": ["0.43 nm, of Ru3Si3", "0.56 nm, of Ru5Si5"], "about": "Plane-wave DFT in VASP, for perfect, free-standing cuts through the crystal, relaxed in r²SCAN in their shortest repeat, and scaled to each other method's lattice. Sizes are nominal. The ballistic conductance counts the open channels at 300 K, and isn't a resistivity. It hasn't been checked against measurements."}, {"for": ["0.87 nm, of Ru12Si12"], "about": "Plane-wave DFT in VASP, for perfect, free-standing cuts through the crystal, relaxed in r²SCAN in their shortest repeat, and scaled to each other method's lattice. PBEsol+SOC has spin–orbit coupling. Sizes are nominal. The ballistic conductance counts the open channels at 300 K, and isn't a resistivity. It hasn't been checked against measurements."}], "members": [{"member": "0.43 nm, of Ru3Si3", "note": "It has moments in r²SCAN, unlike the bulk in these runs. r²SCAN tends to overestimate a metal's moments, so they may be too large or spurious.", "r²SCAN": 2.4, "PBEsol": 2.65, "RPBE": 2.01}, {"member": "0.56 nm, of Ru5Si5", "note": "It has moments in r²SCAN, unlike the bulk in these runs. r²SCAN tends to overestimate a metal's moments, so they may be too large or spurious. In PBEsol and RPBE the conductance changes by over half within 0.1 eV of the chemical potential, so a small error in the levels would move it much.", "r²SCAN": 2.37, "PBEsol": 2.64, "RPBE": 1.99}, {"member": "0.87 nm, of Ru12Si12", "r²SCAN": 2.2, "PBEsol": 2.43, "RPBE": 1.85}], "agreement": {"margin": 0.03, "all methods": {"on_each_member's_sign": {"agree": 3, "disagree": 0}, "on_each_pair's_order": {"agree": 2, "disagree": 0, "too_close_to_tell": 1}}, "PBEsol against r²SCAN": {"on_each_member's_sign": {"agree": 3, "disagree": 0}, "on_each_pair's_order": {"agree": 2, "disagree": 0, "too_close_to_tell": 1}, "mean_difference": 0.25, "mean_absolute_difference_as_percent_of_the_mean_size": 10.8, "mean_absolute_difference_in_changes_between_members_as_percent_of_their_mean_size": 20.0}, "RPBE against r²SCAN": {"on_each_member's_sign": {"agree": 3, "disagree": 0}, "on_each_pair's_order": {"agree": 2, "disagree": 0, "too_close_to_tell": 1}, "mean_difference": -0.373, "mean_absolute_difference_as_percent_of_the_mean_size": 16.1, "mean_absolute_difference_in_changes_between_members_as_percent_of_their_mean_size": 20.0}}}]}